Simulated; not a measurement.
{"material": "Fm-3m Li₂Te(110) on Pnma NdRhO₃(001)", "family": "junctions of semiconductors and insulators", "design": {"substrate": "NdRhO3", "film": "Li2Te", "fit": 1}, "method": "One abrupt interface between two stoichiometric slabs in vacuum, at 0 K, with the film strained to the substrate. Indices are on the axes of each space group's standard setting. Each crystal was relaxed beforehand in r²SCAN+rVV10 in VASP. The learned potential PET-MAD ranked its faces and endings, and with D3 chose the arrangement, and but for magnetic metals and some other magnets set the film's thinning and inner displacements and each slab's far face, which DFT holds as they are. r²SCAN+rVV10 in our DFT code (PAW, 480 eV, dipole correction) relaxed up to 6 Å on each side of the interface, and the same atoms of each slab alone, for up to three pairs of endings. The values are those of the pair with the highest work of separation less the cost of its two cuts, which is the potential's less what the bare slabs gain in DFT. Band edges are those of the unstrained bulk crystals in HSE06, plus any spin–orbit shift from r²SCAN in VASP, lined up by the atoms' potentials in each slab's middle, and followed to the interface along any field there.", "check_against_measurements": {"summary": "The valence offsets were compared with published measurements on 103 pairs, whatever face was measured, and the conduction offsets on 40, many of them derived from measured gaps. They were 0.91 and 0.93 eV off (root mean square). Half of the valence offsets were within 0.38 eV, but 19 missed by over 1 eV, and the worst by 3.9 eV. Sorted afterwards, those with a face that is said to be made neutral by a partly filled plane, or with a warning of a field, did no better than predicting no change, and those with a gap of over 6 eV were about 1.2 eV off. The work and the dipole are unchecked. About a fifth of the library was added after this comparison: most of its magnets, ordered alloys and semimetals, every crystal of over 24 atoms, and those with Pr, Nd or a noble gas.", "properties": {"valence offset": {"bar": "missed, with a mean error in a change of 0.92 eV, against a bar of 0.35 and 1.76 for predicting no change", "least_change_taken_as_resolved": "0.95 eV"}, "conduction offset": {"bar": "missed, with a mean error in a change of 0.70 eV, against a bar of 0.35 and 1.42 for predicting no change", "least_change_taken_as_resolved": "0.95 eV"}}}, "known_limit": "Our DFT code often warns that a k-mesh, which is shifted off Γ, lacks the crystal's symmetry. For 107 bulk crystals with that warning, the HSE06 gaps were within 0.1 eV of VASP's. Its effect on the slabs is untested.", "warnings": ["The 4f electrons of Nd are held in the core, as for a trivalent atom, by pslibrary's PAW files with an added f projector that was set by agreement with VASP.", "In real NdRhO₃, 4f levels can lie inside this gap, which may then be narrower, and neither code has them.", "Nothing tests how far the two crystals would react in time, or whether this interface could be grown. Other faces, endings or oxygen contents can give very different values."], "caution": "Some of these results are doubtful; see the notes after them.", "substrate": {"formula": "NdRhO3", "space_group": "Pnma", "lattice_lengths_A": [5.823, 7.769, 5.342], "face": "(001)", "cells_in_the_ending": 1, "outer_planes_before_relaxing": "O₂, O at 0.4 Å, Nd₂Rh₂ at 1.0 Å, O at 1.6 Å", "on_the_relaxed_bare_face": "each element's outermost atom lies at a depth of 0.0 Å for O, 0.7 Å for Nd and 1.0 Å for Rh", "hse06_gap_eV": 2.26, "r2scan_rvv10_gap_without_spin_orbit_coupling_eV": 0.92, "spin_orbit_coupling_included": true, "bare_ionisation_energy_eV": 5.75, "bare_electron_affinity_eV": 3.49}, "film": {"formula": "Li2Te", "space_group": "Fm-3m", "lattice_lengths_A": [6.484, 6.484, 6.484], "face": "(110)", "cells_in_the_ending": 1, "outer_planes_before_relaxing": "Li₂Te, Li₂Te at 2.3 Å", "on_the_relaxed_bare_face": "each element's outermost atom lies at a depth of 0.0 Å for Te and 0.2 Å for Li", "note": "The lattice lengths are the unstrained crystal's, and the bare levels the strained film's.", "hse06_gap_eV": 2.92, "r2scan_rvv10_gap_without_spin_orbit_coupling_eV": 2.86, "spin_orbit_coupling_included": true, "bare_ionisation_energy_eV": 5.34, "bare_electron_affinity_eV": 2.42}, "fit": "3 cells of Li₂Te(110) on 2 of NdRhO₃(001), with [1-1-2] along [010], in 90.5 Å² and 252 atoms; the film is strained by +3.7% and −2.2% in the plane and +0.0% along its normal", "values": {"valence_offset_eV": 0.27, "conduction_offset_eV": 0.93, "work_of_separation_J_per_m2": 1.34, "shortest_distance_across_A": 1.8, "interface_dipole_eV": -0.14, "alignment": "staggered (type II), with the lower conduction edge in NdRhO₃ and the higher valence edge in Li₂Te"}, "standard_errors": {}, "definitions": {"valence_offset_eV": "The film's valence edge less the substrate's.", "conduction_offset_eV": "The film's conduction edge less the substrate's.", "work_of_separation_J_per_m2": "The energy to part the interface into two relaxed slabs, with the film still strained.", "shortest_distance_across_A": "The shortest distance between an atom of the substrate and one of the film.", "interface_dipole_eV": "How far joining raises the film's levels against the substrate's, from where a common vacuum level puts them."}, "search": ["the learned potential PET-MAD, with D3's dispersion, relaxed 32 placings, and has a work of separation of 1.28 J/m² for this one", "NdRhO₃ ends, before relaxing and in one cell of its face, in O₂, O at 0.4 Å, Nd₂Rh₂ at 1.0 Å, O at 1.6 Å", "Li₂Te ends, before relaxing and in one cell of its face, in Li₂Te, Li₂Te at 2.3 Å", "the potential has no spin, and was given La in place of Nd"], "other_endings": [], "bonding": "shortest distance across 1.80 Å (Li–O, the film's atom first); contacts within 1.17 times their covalent radii and 0.7 Å of both atoms' shortest: Li–O 6.6 per nm² at 1.80–1.85 Å, Te–Rh 2.2 per nm² at 2.67–2.87 Å, Te–Nd 3.3 per nm² at 3.22–3.25 Å", "structure": {"cell_A": [[0.0, 7.769, 0.0], [-11.646, 0.0, 0.0], [0.0, 0.0, 56.0]], "symbols": "O O O Nd Rh Rh Nd O O O O O O Nd Rh Rh Nd O O O O O O Nd Rh Rh Nd O O O O O O Nd Rh Rh Nd O O O O O O Nd Rh Rh Nd O O O O O O Nd Rh Rh Nd O O O O O O Nd Rh Rh Nd O O O O O O Nd Rh Rh Nd O O O O O O Nd Rh Rh Nd O O O O O O Nd Rh Rh Nd O O O O O O Nd Rh Rh Nd O O O O O O Nd Rh Rh Nd O O O O O O Nd Rh Rh Nd O O O O O O Nd Rh Rh Nd O O O O O O Nd Rh Rh Nd O O O O O O Nd Rh Rh Nd O O O O O O Nd Rh Rh Nd O O O O O O Nd Rh Rh Nd O O O Li Li Te Li Li Te Li Li Te Li Li Te Li Li Te Li Li Te Li Li Te Li Li Te Li Li Te Li Li Te Li Li Te Li Li Te Li Li Te Li Li Te Li Li Te Li Li Te Li Li Te Li Li Te Li Li Te Li Li Te Li Li Te Li Li Te Li Li Te Li Li Te", "substrate_atoms": 180, "positions_from_the_learned_potential_A": [[-3.98, 3.72, 7.39], [-3.97, 0.17, 7.39], [-5.72, 5.83, 7.9], [-2.72, 1.95, 8.15], [-5.67, 7.76, 8.41], [-5.67, 3.9, 8.41], [-3.28, 5.83, 8.22], [-0.26, 1.94, 8.6], [-1.75, 4.23, 9.3], [-1.75, 7.43, 9.3], [-4.65, 4.27, 10.09], [-4.64, 7.37, 10.08], [-3.1, 1.94, 10.43], [-0.45, 5.83, 10.87], [-2.9, 0.0, 11.01], [-2.9, 3.88, 11.01], [-5.46, 1.94, 11.06], [-2.74, 5.83, 11.59], [-1.12, 3.51, 12.03], [-1.11, 0.37, 12.03], [-4.05, 3.48, 12.74], [-4.05, 0.41, 12.74], [-5.63, 5.83, 13.14], [-2.47, 1.94, 13.6], [-5.82, 0.0, 13.73], [-5.82, 3.88, 13.73], [-3.36, 5.83, 13.86], [-0.19, 1.94, 14.32], [-1.77, 4.29, 14.72], [-1.77, 7.36, 14.72], [-4.68, 4.29, 15.41], [-4.68, 7.36, 15.41], [-3.11, 1.94, 15.81], [-0.45, 5.83, 16.27], [-2.91, 0.0, 16.4], [-2.91, 3.88, 16.4], [-5.38, 1.94, 16.54], [-2.72, 5.83, 16.99], [-1.14, 3.48, 17.39], [-1.14, 0.41, 17.39], [-4.05, 3.48, 18.09], [-4.05, 0.41, 18.09], [-5.63, 5.83, 18.49], [-2.47, 1.94, 18.94], [-5.82, 0.0, 19.07], [-5.82, 3.88, 19.07], [-3.36, 5.83, 19.21], [-0.19, 1.94, 19.66], [-1.77, 4.29, 20.06], [-1.77, 7.36, 20.06], [-4.68, 4.29, 20.76], [-4.68, 7.36, 20.76], [-3.11, 1.94, 21.16], [-0.45, 5.83, 21.61], [-2.91, 0.0, 21.74], [-2.91, 3.88, 21.74], [-5.38, 1.94, 21.88], [-2.72, 5.83, 22.33], [-1.14, 3.48, 22.73], [-1.14, 0.41, 22.73], [-4.05, 3.48, 23.43], [-4.05, 0.41, 23.43], [-5.63, 5.83, 23.83], [-2.47, 1.94, 24.28], [-5.82, 0.0, 24.41], [-5.82, 3.88, 24.41], [-3.36, 5.83, 24.55], [-0.19, 1.94, 25.0], [-1.76, 4.25, 25.45], [-1.76, 7.39, 25.44], [-4.7, 4.25, 26.12], [-4.71, 7.41, 26.1], [-3.11, 1.94, 26.55], [-0.39, 5.83, 27.01], [-2.93, 0.03, 27.12], [-2.94, 3.84, 27.14], [-5.41, 1.93, 27.31], [-2.75, 5.82, 27.57], [-1.23, 3.45, 28.23], [-1.23, 0.42, 28.15], [-4.08, 3.52, 28.85], [-4.04, 0.37, 28.85], [-5.51, 5.83, 29.35], [-2.53, 1.91, 29.92], [-5.86, 7.72, 29.92], [-5.93, 3.94, 29.78], [-3.03, 5.88, 29.82], [-0.11, 1.96, 30.62], [-2.06, 4.04, 30.96], [-1.76, 7.58, 30.88], [-9.8, 3.72, 7.39], [-9.8, 0.17, 7.39], [-11.54, 5.83, 7.9], [-8.54, 1.95, 8.15], [-11.49, 7.76, 8.41], [-11.49, 3.9, 8.41], [-9.1, 5.83, 8.22], [-6.08, 1.94, 8.6], [-7.58, 4.23, 9.3], [-7.57, 7.43, 9.3], [-10.47, 4.27, 10.09], [-10.46, 7.37, 10.08], [-8.93, 1.94, 10.43], [-6.27, 5.83, 10.87], [-8.72, 0.0, 11.01], [-8.72, 3.88, 11.01], [-11.28, 1.94, 11.06], [-8.57, 5.83, 11.59], [-6.94, 3.51, 12.03], [-6.94, 0.37, 12.03], [-9.88, 3.48, 12.74], [-9.88, 0.41, 12.74], [-11.45, 5.83, 13.14], [-8.29, 1.94, 13.6], [0.0, 0.0, 13.73], [0.0, 3.88, 13.73], [-9.18, 5.83, 13.86], [-6.02, 1.94, 14.32], [-7.59, 4.29, 14.72], [-7.59, 7.36, 14.72], [-10.5, 4.29, 15.41], [-10.5, 7.36, 15.41], [-8.93, 1.94, 15.81], [-6.27, 5.83, 16.27], [-8.73, 0.0, 16.4], [-8.73, 3.88, 16.4], [-11.2, 1.94, 16.54], [-8.54, 5.83, 16.99], [-6.96, 3.48, 17.39], [-6.96, 0.41, 17.39], [-9.88, 3.48, 18.09], [-9.88, 0.41, 18.09], [-11.45, 5.83, 18.49], [-8.29, 1.94, 18.94], [0.0, 0.0, 19.07], [0.0, 3.88, 19.07], [-9.18, 5.83, 19.21], [-6.02, 1.94, 19.66], [-7.59, 4.29, 20.06], [-7.59, 7.36, 20.06], [-10.5, 4.29, 20.76], [-10.5, 7.36, 20.76], [-8.93, 1.94, 21.16], [-6.27, 5.83, 21.61], [-8.73, 0.0, 21.74], [-8.73, 3.88, 21.74], [-11.2, 1.94, 21.88], [-8.54, 5.83, 22.33], [-6.96, 3.48, 22.73], [-6.96, 0.41, 22.73], [-9.88, 3.48, 23.43], [-9.88, 0.41, 23.43], [-11.45, 5.83, 23.83], [-8.29, 1.94, 24.28], [0.0, 0.0, 24.41], [0.0, 3.88, 24.41], [-9.18, 5.83, 24.55], [-6.02, 1.94, 25.0], [-7.59, 4.27, 25.49], [-7.58, 7.38, 25.47], [-10.52, 4.24, 26.12], [-10.5, 7.42, 26.13], [-8.92, 1.96, 26.58], [-6.22, 5.84, 27.06], [-8.74, 0.04, 27.17], [-8.77, 3.88, 27.18], [-11.25, 1.98, 27.33], [-8.57, 5.84, 27.68], [-7.05, 3.45, 28.17], [-6.96, 0.37, 28.19], [-9.98, 3.55, 28.92], [-9.88, 0.4, 28.88], [-0.05, 5.87, 29.32], [-8.32, 1.94, 29.92], [-0.08, 0.05, 29.86], [-0.21, 3.95, 30.04], [-9.17, 5.84, 29.89], [-5.92, 2.0, 30.45], [-7.66, 4.23, 30.79], [-7.66, 7.44, 30.77], [-9.19, 0.46, 48.43], [-10.81, 5.91, 48.43], [-0.29, 0.6, 48.61], [-1.27, 7.1, 46.34], [-10.97, 1.86, 46.35], [-0.29, 4.48, 46.36], [-9.05, 0.61, 44.06], [-10.95, 5.77, 44.06], [-0.29, 0.6, 44.06], [-1.28, 7.08, 41.77], [-10.95, 1.88, 41.76], [-0.29, 4.48, 41.77], [-9.05, 0.61, 39.47], [-10.95, 5.77, 39.47], [-0.29, 0.6, 39.47], [-1.28, 7.08, 37.18], [-10.95, 1.88, 37.18], [-0.29, 4.48, 37.18], [-9.21, 0.45, 35.15], [-10.86, 5.79, 34.98], [-0.4, 0.57, 34.9], [-1.14, 7.14, 32.49], [-11.07, 2.06, 32.33], [-11.09, 4.88, 32.42], [-1.42, 3.05, 48.43], [-3.04, 0.73, 48.43], [-4.18, 3.19, 48.61], [-5.15, 1.92, 46.34], [-3.2, 4.45, 46.35], [-4.17, 7.07, 46.36], [-1.28, 3.2, 44.06], [-3.18, 0.59, 44.06], [-4.18, 3.19, 44.06], [-5.17, 1.9, 41.77], [-3.18, 4.47, 41.76], [-4.18, 7.07, 41.77], [-1.28, 3.2, 39.47], [-3.18, 0.59, 39.47], [-4.18, 3.19, 39.47], [-5.17, 1.9, 37.18], [-3.18, 4.47, 37.18], [-4.18, 7.07, 37.18], [-1.29, 3.09, 35.08], [-3.3, 0.59, 34.72], [-4.08, 3.25, 34.77], [-5.75, 1.91, 32.27], [-2.48, 4.36, 32.69], [-4.57, 7.1, 32.45], [-5.31, 5.64, 48.43], [-6.93, 3.32, 48.43], [-8.06, 5.78, 48.61], [-9.03, 4.51, 46.34], [-7.09, 7.04, 46.35], [-8.06, 1.89, 46.36], [-5.17, 5.79, 44.06], [-7.07, 3.18, 44.06], [-8.06, 5.78, 44.06], [-9.05, 4.49, 41.77], [-7.07, 7.06, 41.76], [-8.06, 1.89, 41.77], [-5.17, 5.79, 39.47], [-7.07, 3.18, 39.47], [-8.06, 5.78, 39.47], [-9.05, 4.49, 37.18], [-7.07, 7.06, 37.18], [-8.06, 1.89, 37.18], [-5.26, 5.8, 34.8], [-7.03, 3.19, 35.03], [-8.03, 5.75, 34.99], [-8.19, 4.31, 32.53], [-7.31, 7.21, 32.54], [-8.37, 1.82, 33.17]], "relaxed_positions_A": [[-3.98, 3.72, 7.39], [-3.97, 0.17, 7.39], [-5.72, 5.83, 7.9], [-2.72, 1.95, 8.15], [-5.67, 7.76, 8.41], [-5.67, 3.9, 8.41], [-3.28, 5.83, 8.22], [-0.26, 1.94, 8.6], [-1.75, 4.23, 9.3], [-1.75, 7.43, 9.3], [-4.65, 4.27, 10.09], [-4.64, 7.37, 10.08], [-3.1, 1.94, 10.43], [-0.45, 5.83, 10.87], [-2.9, 0.0, 11.01], [-2.9, 3.88, 11.01], [-5.46, 1.94, 11.06], [-2.74, 5.83, 11.59], [-1.12, 3.51, 12.03], [-1.11, 0.37, 12.03], [-4.05, 3.48, 12.74], [-4.05, 0.41, 12.74], [-5.63, 5.83, 13.14], [-2.47, 1.94, 13.6], [-5.82, 0.0, 13.73], [-5.82, 3.88, 13.73], [-3.36, 5.83, 13.86], [-0.19, 1.94, 14.32], [-1.77, 4.29, 14.72], [-1.77, 7.36, 14.72], [-4.68, 4.29, 15.41], [-4.68, 7.36, 15.41], [-3.11, 1.94, 15.81], [-0.45, 5.83, 16.27], [-2.91, 0.0, 16.4], [-2.91, 3.88, 16.4], [-5.38, 1.94, 16.54], [-2.72, 5.83, 16.99], [-1.14, 3.48, 17.39], [-1.14, 0.41, 17.39], [-4.05, 3.48, 18.09], [-4.05, 0.41, 18.09], [-5.63, 5.83, 18.49], [-2.47, 1.94, 18.94], [-5.82, 0.0, 19.07], [-5.82, 3.88, 19.07], [-3.36, 5.83, 19.21], [-0.19, 1.94, 19.66], [-1.77, 4.29, 20.06], [-1.77, 7.36, 20.06], [-4.68, 4.29, 20.76], [-4.68, 7.36, 20.76], [-3.11, 1.94, 21.16], [-0.45, 5.83, 21.61], [-2.91, 0.0, 21.74], [-2.91, 3.88, 21.74], [-5.38, 1.94, 21.88], [-2.72, 5.83, 22.33], [-1.14, 3.48, 22.73], [-1.14, 0.41, 22.73], [-4.05, 3.48, 23.43], [-4.05, 0.41, 23.43], [-5.63, 5.83, 23.83], [-2.47, 1.94, 24.28], [-5.82, 0.0, 24.41], [-5.82, 3.88, 24.41], [-3.36, 5.83, 24.55], [-0.19, 1.94, 25.0], [-1.77, 4.27, 25.39], [-1.77, 7.38, 25.38], [-4.68, 4.3, 26.08], [-4.68, 7.38, 26.08], [-3.14, 1.93, 26.49], [-0.43, 5.82, 26.89], [-2.92, 0.01, 27.07], [-2.93, 3.84, 27.07], [-5.39, 1.92, 27.25], [-2.69, 5.82, 27.53], [-1.21, 3.41, 28.08], [-1.16, 0.42, 28.01], [-4.12, 3.47, 28.75], [-4.09, 0.41, 28.75], [-5.59, 5.83, 29.16], [-2.51, 1.93, 29.67], [-5.91, 7.71, 29.81], [-5.98, 3.92, 29.68], [-3.23, 5.83, 29.71], [-0.24, 1.95, 30.49], [-2.1, 4.06, 30.75], [-1.9, 7.55, 30.63], [-9.8, 3.72, 7.39], [-9.8, 0.17, 7.39], [-11.54, 5.83, 7.9], [-8.54, 1.95, 8.15], [-11.49, 7.76, 8.41], [-11.49, 3.9, 8.41], [-9.1, 5.83, 8.22], [-6.08, 1.94, 8.6], [-7.58, 4.23, 9.3], [-7.57, 7.43, 9.3], [-10.47, 4.27, 10.09], [-10.46, 7.37, 10.08], [-8.93, 1.94, 10.43], [-6.27, 5.83, 10.87], [-8.72, 0.0, 11.01], [-8.72, 3.88, 11.01], [-11.28, 1.94, 11.06], [-8.57, 5.83, 11.59], [-6.94, 3.51, 12.03], [-6.94, 0.37, 12.03], [-9.88, 3.48, 12.74], [-9.88, 0.41, 12.74], [-11.45, 5.83, 13.14], [-8.29, 1.94, 13.6], [0.0, 0.0, 13.73], [0.0, 3.88, 13.73], [-9.18, 5.83, 13.86], [-6.02, 1.94, 14.32], [-7.59, 4.29, 14.72], [-7.59, 7.36, 14.72], [-10.5, 4.29, 15.41], [-10.5, 7.36, 15.41], [-8.93, 1.94, 15.81], [-6.27, 5.83, 16.27], [-8.73, 0.0, 16.4], [-8.73, 3.88, 16.4], [-11.2, 1.94, 16.54], [-8.54, 5.83, 16.99], [-6.96, 3.48, 17.39], [-6.96, 0.41, 17.39], [-9.88, 3.48, 18.09], [-9.88, 0.41, 18.09], [-11.45, 5.83, 18.49], [-8.29, 1.94, 18.94], [0.0, 0.0, 19.07], [0.0, 3.88, 19.07], [-9.18, 5.83, 19.21], [-6.02, 1.94, 19.66], [-7.59, 4.29, 20.06], [-7.59, 7.36, 20.06], [-10.5, 4.29, 20.76], [-10.5, 7.36, 20.76], [-8.93, 1.94, 21.16], [-6.27, 5.83, 21.61], [-8.73, 0.0, 21.74], [-8.73, 3.88, 21.74], [-11.2, 1.94, 21.88], [-8.54, 5.83, 22.33], [-6.96, 3.48, 22.73], [-6.96, 0.41, 22.73], [-9.88, 3.48, 23.43], [-9.88, 0.41, 23.43], [-11.45, 5.83, 23.83], [-8.29, 1.94, 24.28], [0.0, 0.0, 24.41], [0.0, 3.88, 24.41], [-9.18, 5.83, 24.55], [-6.02, 1.94, 25.0], [-7.6, 4.28, 25.41], [-7.59, 7.38, 25.41], [-10.5, 4.27, 26.09], [-10.49, 7.37, 26.09], [-8.92, 1.96, 26.51], [-6.25, 5.85, 26.93], [-8.73, 0.04, 27.1], [-8.75, 3.88, 27.11], [-11.18, 1.97, 27.26], [-8.52, 5.84, 27.59], [-6.99, 3.49, 28.02], [-6.97, 0.41, 28.09], [-9.96, 3.51, 28.82], [-9.91, 0.42, 28.79], [0.06, 5.85, 29.13], [-8.33, 1.93, 29.81], [-0.15, 0.01, 29.71], [-0.23, 3.97, 29.88], [-9.15, 5.84, 29.75], [-6.02, 1.97, 30.36], [-7.72, 4.21, 30.63], [-7.72, 7.43, 30.63], [-9.3, 0.45, 48.36], [-10.92, 5.9, 48.36], [-0.41, 0.59, 48.53], [-1.39, 7.09, 46.27], [-11.08, 1.86, 46.27], [-0.41, 4.47, 46.28], [-9.16, 0.6, 43.98], [-11.06, 5.76, 43.98], [-0.41, 0.59, 43.98], [-1.4, 7.08, 41.69], [-11.06, 1.87, 41.69], [-0.41, 4.48, 41.69], [-9.16, 0.6, 39.4], [-11.06, 5.76, 39.4], [-0.41, 0.59, 39.4], [-1.4, 7.08, 37.1], [-11.06, 1.87, 37.1], [-0.41, 4.48, 37.1], [-9.32, 0.45, 35.04], [-10.95, 5.73, 34.87], [-0.53, 0.54, 34.76], [-1.41, 7.23, 32.33], [-11.17, 2.15, 32.18], [-11.13, 5.06, 32.2], [-1.54, 3.04, 48.36], [-3.16, 0.72, 48.36], [-4.29, 3.18, 48.53], [-5.27, 1.91, 46.27], [-3.32, 4.44, 46.27], [-4.29, 7.06, 46.28], [-1.4, 3.19, 43.98], [-3.3, 0.58, 43.98], [-4.29, 3.18, 43.98], [-5.28, 1.9, 41.69], [-3.3, 4.46, 41.69], [-4.29, 7.06, 41.69], [-1.4, 3.19, 39.4], [-3.3, 0.58, 39.4], [-4.29, 3.18, 39.4], [-5.28, 1.9, 37.1], [-3.3, 4.46, 37.1], [-4.29, 7.06, 37.1], [-1.54, 2.95, 35.2], [-3.43, 0.56, 34.66], [-4.21, 3.24, 34.61], [-5.85, 1.9, 32.2], [-2.4, 4.26, 32.52], [-4.66, 7.07, 32.32], [-5.42, 5.63, 48.36], [-7.04, 3.31, 48.36], [-8.17, 5.77, 48.53], [-9.15, 4.5, 46.27], [-7.2, 7.03, 46.27], [-8.17, 1.89, 46.28], [-5.28, 5.78, 43.98], [-7.18, 3.17, 43.98], [-8.17, 5.77, 43.98], [-9.16, 4.49, 41.69], [-7.18, 7.05, 41.69], [-8.17, 1.89, 41.69], [-5.28, 5.78, 39.4], [-7.18, 3.17, 39.4], [-8.17, 5.77, 39.4], [-9.16, 4.49, 37.1], [-7.18, 7.05, 37.1], [-8.17, 1.89, 37.1], [-5.37, 5.78, 34.74], [-7.19, 3.16, 34.92], [-8.13, 5.76, 34.89], [-8.24, 4.33, 32.4], [-7.45, 7.25, 32.43], [-8.56, 1.84, 33.02]], "largest_force_eV_per_A": 0.068}, "notes_on_the_results": {"warnings": ["Alone, the slab of NdRhO₃ has states deep in its gap, as a face that isn't fully reconstructed does. Its bare levels, the dipole and the work may therefore be far from a real surface's, and so may the line-up where the crystals hardly bond."]}, "run_times": ["structure search with the learned potential PET-MAD and D3 (252 atoms): 348 s on 16 vCPUs (Intel Xeon).", "r²SCAN+rVV10 potentials and edges of a bulk crystal in our DFT code, 2 runs (3 to 20 atoms): 5 to 7 s each on 16 vCPUs (AMD EPYC).", "HSE06 band edges of a bulk crystal in our DFT code (20 atoms): 101 s on 60 vCPUs (Intel Xeon).", "HSE06 band edges of a bulk crystal in our DFT code (3 atoms): 6 s on 16 vCPUs (Intel Xeon).", "r²SCAN+rVV10 relaxation of a slab in our DFT code, 3 runs (72 to 252 atoms): 35 to 1,396 s each on 16 vCPUs (Intel Xeon).", "r²SCAN+rVV10 single point of a slab in our DFT code, 3 runs (72 to 252 atoms): 66 to 570 s each on 16 vCPUs (Intel Xeon)."]}